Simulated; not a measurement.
{"material": "Ia-3 La₂O₃(110) on P-4m2 CdZnTe₂(100) [zincblende (110)]", "family": "junctions of semiconductors and insulators", "design": {"substrate": "CdZnTe2", "film": "La2O3 Ia-3", "fit": 1}, "method": "One abrupt interface between two stoichiometric slabs in vacuum, at 0 K, with the film strained to the substrate. Indices are on the axes of each space group's standard setting. Each crystal was relaxed beforehand in r²SCAN+rVV10 in VASP. The learned potential PET-MAD ranked its faces and endings, and with D3 chose the arrangement, and but for magnetic metals and some other magnets set the film's thinning and inner displacements and each slab's far face, which DFT holds as they are. r²SCAN+rVV10 in our DFT code (PAW, 480 eV, dipole correction) relaxed up to 6 Å on each side of the interface, and the same atoms of each slab alone, for up to three pairs of endings. The values are those of the pair with the highest work of separation less the cost of its two cuts, which is the potential's less what the bare slabs gain in DFT. Band edges are those of the unstrained bulk crystals in HSE06, plus any spin–orbit shift from r²SCAN in VASP, lined up by the atoms' potentials in each slab's middle, and followed to the interface along any field there.", "check_against_measurements": {"summary": "The valence offsets were compared with published measurements on 103 pairs, whatever face was measured, and the conduction offsets on 40, many of them derived from measured gaps. They were 0.91 and 0.93 eV off (root mean square). Half of the valence offsets were within 0.38 eV, but 19 missed by over 1 eV, and the worst by 3.9 eV. Sorted afterwards, those with a face that is said to be made neutral by a partly filled plane, or with a warning of a field, did no better than predicting no change, and those with a gap of over 6 eV were about 1.2 eV off. The work and the dipole are unchecked. About a fifth of the library was added after this comparison: most of its magnets, ordered alloys and semimetals, every crystal of over 24 atoms, and those with Pr, Nd or a noble gas.", "properties": {"valence offset": {"bar": "missed, with a mean error in a change of 0.92 eV, against a bar of 0.35 and 1.76 for predicting no change", "least_change_taken_as_resolved": "0.95 eV"}, "conduction offset": {"bar": "missed, with a mean error in a change of 0.70 eV, against a bar of 0.35 and 1.42 for predicting no change", "least_change_taken_as_resolved": "0.95 eV"}}}, "warnings": ["Under this face, CdZnTe₂'s ordered cell has planes with unlike shares of Cd and Zn, where a random alloy's are alike. So its bare levels and the values belong to this ordering and ending, and needn't be the alloy's.", "CdZnTe₂ is a small ordered cell, which stands for a crystal whose mixed atoms are usually disordered. Its gap and band edges may differ from a random one's by a few tenths of an eV.", "Only those faces of La₂O₃ that have small cells were tried, so it may have one of lower energy.", "Nothing tests how far the two crystals would react in time, or whether this interface could be grown. Other faces, endings or oxygen contents can give very different values."], "substrate": {"formula": "CdZnTe2", "space_group": "P-4m2", "lattice_lengths_A": [4.431, 4.431, 6.381], "face": "(100)", "cells_in_the_ending": 1, "outer_planes_before_relaxing": "ZnTe, CdTe at 2.2 Å", "on_the_relaxed_bare_face": "each element's outermost atom lies at a depth of 0.0 Å for Te, 0.8 Å for Zn and 2.3 Å for Cd", "hse06_gap_eV": 1.53, "r2scan_rvv10_gap_without_spin_orbit_coupling_eV": 1.36, "spin_orbit_coupling_included": true, "bare_ionisation_energy_eV": 5.42, "bare_electron_affinity_eV": 3.89}, "film": {"formula": "La2O3", "space_group": "Ia-3", "lattice_lengths_A": [11.335, 11.335, 11.335], "face": "(110)", "cells_in_the_ending": 1, "outer_planes_before_relaxing": "LaO₃, La₃O₃ at 0.4 Å, La₃O₄ at 2.2 Å, LaO₂ at 2.5 Å", "on_the_relaxed_bare_face": "each element's outermost atom lies at a depth of 0.0 Å for O and 0.0 Å for La", "note": "The lattice lengths are the unstrained crystal's, and the bare levels the strained film's.", "hse06_gap_eV": 4.91, "r2scan_rvv10_gap_without_spin_orbit_coupling_eV": 3.78, "spin_orbit_coupling_included": true, "bare_ionisation_energy_eV": 5.13, "bare_electron_affinity_eV": 0.22}, "fit": "2 cells of La₂O₃(110) on 6 of CdZnTe₂(100), with [001] along [021], in 169.6 Å² and 320 atoms; the film is strained by −2.5% and −4.3% in the plane and +3.8% along its normal", "values": {"valence_offset_eV": -1.32, "conduction_offset_eV": 2.06, "work_of_separation_J_per_m2": 0.47, "shortest_distance_across_A": 1.87, "interface_dipole_eV": -1.61, "alignment": "straddling (type I), with the lower conduction edge in CdZnTe₂ and the higher valence edge in CdZnTe₂"}, "standard_errors": {"work_of_separation_J_per_m2": 0.02, "valence_offset_eV": 0.11, "conduction_offset_eV": 0.11, "interface_dipole_eV": 0.1, "shortest_distance_across_A": 0.12}, "definitions": {"valence_offset_eV": "The film's valence edge less the substrate's.", "conduction_offset_eV": "The film's conduction edge less the substrate's.", "work_of_separation_J_per_m2": "The energy to part the interface into two relaxed slabs, with the film still strained.", "shortest_distance_across_A": "The shortest distance between an atom of the substrate and one of the film.", "interface_dipole_eV": "How far joining raises the film's levels against the substrate's, from where a common vacuum level puts them.", "standard_errors": "Rough allowances for tied endings, a field in a slab, charge in r²SCAN's bands or a semimetal's gap on the k-mesh. They aren't statistical, and leave out the method's own error."}, "search": ["the learned potential PET-MAD, with D3's dispersion, relaxed 64 placings of 4 pairs of endings, and has a work of separation of 0.53 J/m² for this one", "CdZnTe₂ ends, before relaxing and in one cell of its face, in ZnTe, CdTe at 2.2 Å", "La₂O₃ ends, before relaxing and in one cell of its face, in LaO₃, La₃O₃ at 0.4 Å, La₃O₄ at 2.2 Å, LaO₂ at 2.5 Å", "CdZnTe₂'s indices are on its ordered cell's axes, and its (100) is the (110) face of its parent zincblende"], "other_endings": ["in the same DFT with CdZnTe₂ ending in CdTe, ZnTe at 2.2 Å, which ranks 0.00 J/m² behind: valence offset −1.21 eV, conduction offset +2.17 eV, dipole −1.40 eV and work of separation 0.47 J/m², with a bare ionisation energy of 5.32 eV for CdZnTe₂ and O–Cd nearest across (its joined cell's furthest atom, of Cd, moved 0.94 Å)", "in the same DFT with CdZnTe₂ ending in CdTe, ZnTe at 2.2 Å and La₂O₃ ending in La₃O₄, LaO₂ at 0.4 Å, LaO₃ at 2.0 Å, La₃O₃ at 2.4 Å, which ranks 0.04 J/m² behind: valence offset −1.10 eV, conduction offset +2.28 eV, dipole −1.43 eV and work of separation 0.44 J/m², with a bare ionisation energy of 5.32 eV for CdZnTe₂, a bare ionisation energy of 4.99 eV for La₂O₃ and O–Cd nearest across (its joined cell's furthest atom, of Cd, moved 0.96 Å)", "another pair of endings ties with the first, in this ranking or in the potential's alone, so its values could have come first"], "bonding": "shortest distance across 1.87 Å (O–Zn, the film's atom first); contacts within 1.17 times their covalent radii and 0.7 Å of both atoms' shortest: O–Zn 1.2 per nm² at 1.87–1.89 Å, La–Te 5.3 per nm² at 3.35–4.03 Å, La–Zn 0.6 per nm² at 3.61 Å", "structure": {"cell_A": [[8.861, 6.381, 0.0], [-8.861, 12.761, 0.0], [0.0, 0.0, 56.0]], "symbols": "Cd Te Zn Te Cd Te Zn Te Cd Te Zn Te Cd Te Zn Te Cd Te Zn Te Cd Te Zn Te Cd Te Zn Te Cd Te Zn Te Cd Te Zn Te Cd Te Zn Te Cd Te Zn Te Cd Te Zn Te Cd Te Zn Te Cd Te Zn Te Cd Te Zn Te Cd Te Zn Te Cd Te Zn Te Cd Te Zn Te Cd Te Zn Te Cd Te Zn Te Cd Te Zn Te Cd Te Zn Te Cd Te Zn Te Cd Te Zn Te Cd Te Zn Te Cd Te Zn Te Cd Te Zn Te Cd Te Zn Te Cd Te Zn Te Cd Te Zn Te La O O O La La O O O La O La O O La La O O La O La O O O La La O O O La O La O O La La O O La O La O O O La La O O O La O La O O La La O O La O La O O O La La O O O La O La O O La La O O La O La O O O La La O O O La O La O O La La O O La O La O O O La La O O O La O La O O La La O O La O La O O O La La O O O La O La O O La La O O La O La O O O La La O O O La O La O O La La O O La O La O O O La La O O O La O La O O La La O O La O La O O O La La O O O La O La O O La La O O La O", "substrate_atoms": 120, "positions_from_the_learned_potential_A": [[4.43, 12.3, 7.76], [-2.22, 10.85, 7.04], [-2.22, 9.61, 9.35], [-4.43, 8.13, 9.41], [-4.43, 6.38, 11.61], [-2.22, 11.03, 11.61], [-2.22, 9.57, 13.83], [-4.43, 8.11, 13.83], [-4.43, 6.38, 16.04], [-2.22, 11.03, 16.04], [-2.22, 9.57, 18.26], [-4.43, 8.11, 18.26], [-4.43, 6.38, 20.47], [-2.22, 11.03, 20.47], [-2.21, 9.59, 22.65], [-4.42, 8.11, 22.7], [4.4, 12.73, 24.86], [-2.17, 11.06, 24.9], [-2.13, 9.11, 26.6], [-4.36, 7.89, 27.19], [-4.43, 12.3, 7.76], [-2.22, 17.23, 7.04], [-2.22, 15.99, 9.35], [-4.43, 14.51, 9.41], [-4.43, 12.76, 11.61], [-2.22, 17.41, 11.61], [-2.22, 15.95, 13.83], [-4.43, 14.49, 13.83], [-4.43, 12.76, 16.04], [-2.22, 17.41, 16.04], [-2.22, 15.95, 18.26], [-4.43, 14.49, 18.26], [-4.43, 12.76, 20.47], [-2.22, 17.41, 20.47], [-2.21, 15.9, 22.6], [-4.42, 14.43, 22.76], [-4.44, 12.73, 25.02], [-2.22, 17.47, 24.77], [-2.23, 15.53, 26.43], [-4.48, 14.5, 27.32], [-0.0, 18.68, 7.76], [2.21, 4.46, 7.04], [2.21, 3.23, 9.35], [-0.0, 1.75, 9.41], [0.0, 0.0, 11.61], [2.22, 4.65, 11.61], [2.22, 3.19, 13.83], [0.0, 1.73, 13.83], [0.0, 0.0, 16.04], [2.22, 4.65, 16.04], [2.22, 3.19, 18.26], [0.0, 1.73, 18.26], [0.0, 0.0, 20.47], [2.22, 4.65, 20.47], [2.25, 3.14, 22.58], [0.02, 1.71, 22.7], [-8.73, 12.64, 24.81], [2.25, 4.77, 24.7], [2.24, 2.89, 26.41], [0.08, 1.62, 27.06], [-0.0, 5.92, 7.76], [2.21, 10.85, 7.04], [2.21, 9.61, 9.35], [-0.0, 8.13, 9.41], [0.0, 6.38, 11.61], [2.22, 11.03, 11.61], [2.22, 9.57, 13.83], [-0.0, 8.11, 13.83], [0.0, 6.38, 16.04], [2.22, 11.03, 16.04], [2.22, 9.57, 18.26], [-0.0, 8.11, 18.26], [0.0, 6.38, 20.47], [2.22, 11.03, 20.47], [2.2, 9.54, 22.61], [-0.02, 8.09, 22.72], [0.0, 6.42, 24.97], [2.18, 11.03, 24.83], [2.2, 9.07, 26.51], [0.05, 7.91, 27.37], [-0.0, 12.3, 7.76], [-6.65, 10.85, 7.04], [-6.65, 9.61, 9.35], [-0.0, 14.51, 9.41], [0.0, 12.76, 11.61], [-6.65, 11.03, 11.61], [2.22, 15.95, 13.83], [-0.0, 14.49, 13.83], [0.0, 12.76, 16.04], [-6.65, 11.03, 16.04], [2.22, 15.95, 18.26], [-0.0, 14.49, 18.26], [0.0, 12.76, 20.47], [-6.65, 11.03, 20.47], [-6.63, 9.58, 22.71], [0.02, 14.48, 22.73], [0.02, 12.85, 25.02], [-6.57, 10.92, 25.09], [-6.59, 9.7, 27.52], [-0.0, 14.5, 27.31], [4.43, 5.92, 7.76], [-2.22, 4.46, 7.04], [-2.22, 3.23, 9.35], [4.43, 8.13, 9.41], [4.43, 6.38, 11.61], [-2.22, 4.65, 11.61], [-2.22, 3.19, 13.83], [4.43, 8.11, 13.83], [4.43, 6.38, 16.04], [-2.22, 4.65, 16.04], [-2.22, 3.19, 18.26], [4.43, 8.11, 18.26], [4.43, 6.38, 20.47], [-2.22, 4.65, 20.47], [-2.19, 3.18, 22.64], [4.44, 8.12, 22.71], [4.46, 6.47, 24.96], [-2.2, 4.68, 24.85], [6.67, 9.18, 26.62], [4.45, 8.03, 27.36], [3.36, 2.46, 48.96], [0.63, 17.67, 48.83], [-0.85, 11.59, 48.82], [-5.42, 12.93, 48.82], [-3.12, 12.45, 48.73], [1.13, 5.96, 48.67], [-3.5, 10.24, 48.39], [-3.33, 14.94, 48.55], [3.02, 4.72, 48.63], [-1.31, 9.3, 48.48], [-0.11, 5.02, 47.04], [-6.78, 12.34, 47.07], [2.27, 2.09, 46.94], [6.48, 4.8, 46.8], [4.33, 5.78, 46.79], [-0.11, 12.21, 46.69], [-6.71, 9.99, 46.72], [-2.47, 12.77, 46.5], [-2.31, 15.26, 46.44], [-0.15, 9.84, 46.47], [1.11, 5.67, 44.87], [-3.44, 10.02, 44.81], [-5.87, 12.68, 44.8], [3.34, 4.73, 44.74], [2.93, 2.41, 44.64], [-1.41, 8.86, 44.66], [-3.64, 14.78, 44.51], [0.65, 3.37, 44.49], [-1.02, 16.12, 44.5], [-3.53, 12.32, 44.39], [-0.13, 0.22, 42.88], [-4.68, 9.12, 42.85], [1.8, 6.6, 42.81], [-2.07, 13.03, 42.63], [-6.76, 12.2, 42.58], [-2.33, 15.39, 42.58], [6.28, 4.99, 42.54], [2.4, 1.85, 42.35], [0.03, 2.52, 42.31], [-4.52, 11.42, 42.28], [-1.14, 8.87, 40.77], [-3.63, 14.67, 40.64], [3.56, 5.12, 40.64], [-1.03, 16.0, 40.62], [1.28, 6.03, 40.51], [-3.24, 12.36, 40.5], [0.85, 3.71, 40.39], [-7.67, 11.68, 40.38], [-1.22, 11.18, 40.35], [3.12, 2.79, 40.24], [-4.52, 11.38, 38.72], [-2.36, 15.56, 38.68], [-2.19, 8.47, 38.63], [2.01, 1.58, 38.5], [-0.11, 12.2, 38.42], [4.32, 5.82, 38.42], [-2.23, 13.24, 38.35], [1.97, 6.36, 38.21], [-6.73, 12.03, 38.16], [4.29, 3.44, 38.13], [-3.33, 12.05, 36.61], [1.0, 3.65, 36.5], [-1.41, 15.9, 36.47], [-1.07, 11.12, 36.45], [-1.5, 8.8, 36.34], [3.02, 2.46, 36.35], [0.8, 17.97, 36.23], [-3.78, 9.72, 36.21], [-5.46, 12.92, 36.2], [0.92, 5.96, 36.08], [4.3, 3.47, 34.63], [-0.26, 12.31, 34.53], [-2.62, 13.02, 34.57], [-6.5, 9.84, 34.34], [-2.35, 15.4, 34.29], [-6.78, 12.2, 34.23], [1.83, 1.78, 34.26], [-2.03, 8.24, 34.07], [4.49, 5.73, 33.98], [-0.09, 14.63, 34.03], [3.27, 2.48, 32.48], [0.91, 17.8, 32.2], [-0.87, 11.53, 32.37], [-5.49, 12.81, 32.31], [-3.16, 12.4, 32.24], [1.2, 6.03, 32.13], [-3.63, 10.09, 32.1], [-3.25, 14.87, 32.14], [3.26, 4.8, 32.04], [-1.31, 9.17, 31.89], [-0.27, 5.07, 30.62], [-6.79, 12.5, 30.29], [2.16, 2.12, 30.51], [6.27, 4.59, 30.32], [-4.54, 9.02, 30.28], [-0.12, 12.19, 30.13], [-6.24, 10.37, 29.25], [-2.46, 12.76, 30.11], [-2.29, 15.09, 30.03], [-0.13, 9.9, 30.03], [3.36, 12.03, 48.96], [0.63, 8.1, 48.83], [-0.85, 2.02, 48.82], [3.44, 9.74, 48.82], [5.74, 9.26, 48.73], [1.13, 15.53, 48.67], [5.37, 7.05, 48.39], [-3.33, 5.37, 48.55], [3.02, 14.29, 48.63], [7.55, 6.11, 48.48], [-0.11, 14.59, 47.04], [2.08, 9.15, 47.07], [2.27, 11.66, 46.94], [-2.38, 7.99, 46.8], [-4.53, 8.97, 46.79], [-0.11, 2.64, 46.69], [2.15, 6.8, 46.72], [6.39, 9.58, 46.5], [-2.31, 5.68, 46.44], [-0.15, 0.27, 46.47], [1.11, 15.24, 44.87], [5.42, 6.83, 44.81], [2.99, 9.49, 44.8], [3.34, 14.3, 44.74], [2.93, 11.98, 44.64], [7.45, 5.67, 44.66], [5.22, 11.59, 44.51], [0.65, 12.94, 44.49], [-1.02, 6.55, 44.5], [5.33, 9.13, 44.39], [-0.13, 9.79, 42.88], [4.18, 5.93, 42.85], [1.8, 16.18, 42.81], [-2.07, 3.46, 42.63], [2.1, 9.01, 42.58], [-2.33, 5.82, 42.58], [-2.58, 8.18, 42.54], [2.4, 11.42, 42.35], [0.03, 12.09, 42.31], [4.34, 8.23, 42.28], [7.72, 5.68, 40.77], [5.23, 11.48, 40.64], [-5.3, 8.31, 40.64], [-1.03, 6.43, 40.62], [1.28, 15.6, 40.51], [5.62, 9.17, 40.5], [0.85, 13.28, 40.39], [1.19, 8.49, 40.38], [7.64, 7.99, 40.35], [3.12, 12.36, 40.24], [4.34, 8.19, 38.72], [-2.36, 5.99, 38.68], [6.67, 5.28, 38.63], [2.01, 11.16, 38.5], [-0.11, 2.63, 38.42], [-4.54, 9.01, 38.42], [-2.23, 3.67, 38.35], [1.97, 15.93, 38.21], [2.14, 8.84, 38.16], [-4.57, 6.63, 38.13], [5.53, 8.86, 36.61], [1.0, 13.22, 36.5], [-1.41, 6.33, 36.47], [-1.07, 1.55, 36.45], [7.36, 5.61, 36.34], [3.02, 12.04, 36.35], [0.8, 8.4, 36.23], [5.08, 6.53, 36.21], [3.41, 9.73, 36.2], [0.92, 15.53, 36.08], [-4.55, 6.62, 34.59], [-0.28, 2.75, 34.52], [6.21, 9.8, 34.51], [2.4, 6.66, 34.33], [-2.31, 5.82, 34.22], [2.11, 9.02, 34.26], [1.86, 11.38, 34.25], [6.88, 5.05, 34.04], [-4.39, 8.89, 34.04], [-0.08, 5.05, 34.0], [3.26, 12.06, 32.43], [0.81, 8.35, 32.35], [-0.91, 1.94, 32.36], [3.38, 9.64, 32.33], [5.68, 9.19, 32.14], [1.12, 15.51, 32.27], [5.28, 6.84, 31.95], [-3.25, 5.28, 32.05], [3.18, 14.43, 32.0], [7.57, 5.9, 31.8], [-0.24, 14.57, 30.75], [2.01, 9.23, 30.39], [2.14, 11.67, 30.49], [-2.63, 7.83, 30.48], [4.27, 5.74, 30.19], [-0.1, 2.67, 30.25], [2.43, 6.98, 30.32], [6.43, 9.66, 29.99], [-2.3, 5.62, 29.92], [-0.05, 0.33, 30.08]], "relaxed_positions_A": [[4.43, 12.3, 7.76], [-2.22, 10.85, 7.04], [-2.22, 9.61, 9.35], [-4.43, 8.13, 9.41], [-4.43, 6.38, 11.61], [-2.22, 11.03, 11.61], [-2.22, 9.57, 13.83], [-4.43, 8.11, 13.83], [-4.43, 6.38, 16.04], [-2.22, 11.03, 16.04], [-2.22, 9.57, 18.26], [-4.43, 8.11, 18.26], [-4.43, 6.38, 20.47], [-2.22, 11.03, 20.47], [-2.22, 9.57, 22.67], [-4.43, 8.07, 22.71], [4.49, 12.63, 24.86], [-2.2, 11.04, 24.91], [-2.23, 9.04, 26.6], [-4.45, 7.84, 27.17], [-4.43, 12.3, 7.76], [-2.22, 17.23, 7.04], [-2.22, 15.99, 9.35], [-4.43, 14.51, 9.41], [-4.43, 12.76, 11.61], [-2.22, 17.41, 11.61], [-2.22, 15.95, 13.83], [-4.43, 14.49, 13.83], [-4.43, 12.76, 16.04], [-2.22, 17.41, 16.04], [-2.22, 15.95, 18.26], [-4.43, 14.49, 18.26], [-4.43, 12.76, 20.47], [-2.22, 17.41, 20.47], [-2.22, 15.91, 22.62], [-4.43, 14.43, 22.74], [-4.46, 12.73, 25.02], [-2.21, 17.5, 24.74], [-2.22, 15.54, 26.39], [-4.47, 14.5, 27.25], [-0.0, 18.68, 7.76], [2.21, 4.46, 7.04], [2.21, 3.23, 9.35], [-0.0, 1.75, 9.41], [0.0, 0.0, 11.61], [2.22, 4.65, 11.61], [2.22, 3.19, 13.83], [0.0, 1.73, 13.83], [0.0, 0.0, 16.04], [2.22, 4.65, 16.04], [2.22, 3.19, 18.26], [0.0, 1.73, 18.26], [0.0, 0.0, 20.47], [2.22, 4.65, 20.47], [2.23, 3.15, 22.62], [0.0, 1.73, 22.66], [-8.74, 12.71, 24.83], [2.21, 4.8, 24.7], [2.22, 2.86, 26.37], [0.09, 1.62, 27.04], [-0.0, 5.92, 7.76], [2.21, 10.85, 7.04], [2.21, 9.61, 9.35], [-0.0, 8.13, 9.41], [0.0, 6.38, 11.61], [2.22, 11.03, 11.61], [2.22, 9.57, 13.83], [0.0, 8.11, 13.83], [0.0, 6.38, 16.04], [2.22, 11.03, 16.04], [2.22, 9.57, 18.26], [0.0, 8.11, 18.26], [0.0, 6.38, 20.47], [2.22, 11.03, 20.47], [2.16, 9.53, 22.64], [-0.04, 8.04, 22.74], [-0.15, 6.34, 25.03], [2.16, 11.01, 24.85], [2.1, 9.02, 26.5], [-0.06, 7.89, 27.39], [-0.0, 12.3, 7.76], [-6.65, 10.85, 7.04], [-6.65, 9.61, 9.35], [-0.0, 14.51, 9.41], [0.0, 12.76, 11.61], [-6.65, 11.03, 11.61], [2.22, 15.95, 13.83], [0.0, 14.49, 13.83], [0.0, 12.76, 16.04], [-6.65, 11.03, 16.04], [2.22, 15.95, 18.26], [0.0, 14.49, 18.26], [0.0, 12.76, 20.47], [-6.65, 11.03, 20.47], [-6.63, 9.58, 22.73], [0.01, 14.47, 22.71], [0.0, 12.83, 25.01], [-6.6, 10.94, 25.04], [-6.6, 9.68, 27.47], [-0.0, 14.5, 27.26], [4.43, 5.92, 7.76], [-2.22, 4.46, 7.04], [-2.22, 3.23, 9.35], [4.43, 8.13, 9.41], [4.43, 6.38, 11.61], [-2.22, 4.65, 11.61], [-2.22, 3.19, 13.83], [4.43, 8.11, 13.83], [4.43, 6.38, 16.04], [-2.22, 4.65, 16.04], [-2.22, 3.19, 18.26], [4.43, 8.11, 18.26], [4.43, 6.38, 20.47], [-2.22, 4.65, 20.47], [-2.2, 3.24, 22.76], [4.43, 8.14, 22.67], [4.45, 6.48, 24.93], [-2.24, 4.48, 25.12], [6.57, 9.27, 27.53], [4.29, 7.91, 27.33], [3.36, 2.52, 48.95], [0.62, 17.73, 48.82], [-0.86, 11.65, 48.81], [-5.43, 12.99, 48.8], [-3.12, 12.51, 48.72], [1.13, 6.02, 48.66], [-3.5, 10.3, 48.38], [-3.33, 15.0, 48.54], [3.02, 4.78, 48.61], [-1.32, 9.36, 48.47], [-0.11, 5.08, 47.03], [-6.79, 12.4, 47.05], [2.27, 2.15, 46.93], [6.48, 4.86, 46.78], [4.33, 5.84, 46.78], [-0.11, 12.27, 46.68], [-6.71, 10.05, 46.71], [-2.48, 12.83, 46.49], [-2.32, 15.32, 46.42], [-0.16, 9.9, 46.46], [1.1, 5.73, 44.86], [-3.44, 10.08, 44.8], [-5.87, 12.74, 44.79], [3.34, 4.79, 44.73], [2.93, 2.47, 44.62], [-1.41, 8.92, 44.64], [-3.65, 14.84, 44.5], [0.65, 3.43, 44.47], [-1.03, 16.18, 44.49], [-3.54, 12.38, 44.38], [-0.13, 0.28, 42.87], [-4.68, 9.18, 42.84], [1.8, 6.66, 42.79], [-2.08, 13.09, 42.62], [-6.76, 12.26, 42.57], [-2.33, 15.45, 42.57], [6.28, 5.05, 42.52], [2.4, 1.91, 42.34], [0.02, 2.58, 42.3], [-4.53, 11.48, 42.27], [-1.15, 8.93, 40.75], [-3.63, 14.73, 40.63], [3.55, 5.18, 40.63], [-1.03, 16.06, 40.6], [1.27, 6.09, 40.5], [-3.25, 12.42, 40.48], [0.85, 3.77, 40.38], [-7.68, 11.74, 40.37], [-1.23, 11.24, 40.33], [3.11, 2.85, 40.23], [-4.52, 11.45, 38.7], [-2.36, 15.62, 38.67], [-2.2, 8.53, 38.62], [2.01, 1.64, 38.48], [-0.11, 12.26, 38.41], [4.32, 5.88, 38.41], [-2.24, 13.31, 38.34], [1.96, 6.42, 38.2], [-6.73, 12.09, 38.15], [4.29, 3.5, 38.12], [-3.34, 12.11, 36.59], [1.0, 3.71, 36.48], [-1.41, 15.96, 36.45], [-1.08, 11.18, 36.44], [-1.5, 8.86, 36.32], [3.02, 2.53, 36.34], [0.8, 18.03, 36.21], [-3.79, 9.78, 36.19], [-5.46, 12.98, 36.19], [0.91, 6.02, 36.06], [4.31, 3.54, 34.58], [-0.25, 12.37, 34.53], [-2.61, 13.08, 34.52], [-6.51, 9.9, 34.3], [-2.33, 15.47, 34.28], [-6.78, 12.25, 34.22], [1.82, 1.84, 34.22], [-2.03, 8.28, 34.03], [4.5, 5.8, 33.96], [-0.09, 14.68, 34.0], [3.29, 2.53, 32.47], [0.9, 17.85, 32.14], [-0.87, 11.6, 32.32], [-5.49, 12.87, 32.27], [-3.16, 12.47, 32.22], [1.21, 6.1, 32.16], [-3.63, 10.15, 32.07], [-3.25, 14.92, 32.1], [3.23, 4.86, 32.03], [-1.3, 9.27, 31.87], [-0.32, 5.1, 30.68], [-6.79, 12.55, 30.27], [2.23, 2.18, 30.42], [6.27, 4.66, 30.29], [-4.54, 9.13, 30.26], [-0.13, 12.25, 30.1], [-6.23, 10.43, 29.14], [-2.47, 12.82, 30.06], [-2.3, 15.15, 29.98], [-0.13, 9.96, 29.96], [3.36, 12.09, 48.95], [0.62, 8.16, 48.82], [-0.86, 2.08, 48.81], [3.44, 9.8, 48.8], [5.74, 9.32, 48.72], [1.13, 15.59, 48.66], [5.36, 7.11, 48.38], [-3.33, 5.43, 48.54], [3.02, 14.35, 48.61], [7.55, 6.17, 48.47], [-0.11, 14.65, 47.03], [2.07, 9.21, 47.05], [2.27, 11.73, 46.93], [-2.38, 8.05, 46.78], [-4.54, 9.03, 46.78], [-0.11, 2.7, 46.68], [2.15, 6.86, 46.71], [6.38, 9.64, 46.49], [-2.32, 5.74, 46.42], [-0.16, 0.33, 46.46], [1.1, 15.3, 44.86], [5.42, 6.89, 44.8], [2.99, 9.55, 44.79], [3.34, 14.36, 44.73], [2.93, 12.04, 44.62], [7.45, 5.73, 44.64], [5.21, 11.65, 44.5], [0.65, 13.0, 44.47], [-1.03, 6.61, 44.49], [5.32, 9.19, 44.38], [-0.13, 9.85, 42.87], [4.18, 5.99, 42.84], [1.8, 16.24, 42.79], [-2.08, 3.52, 42.62], [2.1, 9.07, 42.57], [-2.33, 5.88, 42.57], [-2.58, 8.24, 42.52], [2.4, 11.48, 42.34], [0.02, 12.15, 42.3], [4.33, 8.29, 42.27], [7.72, 5.74, 40.75], [5.23, 11.54, 40.63], [-5.31, 8.37, 40.63], [-1.03, 6.49, 40.6], [1.27, 15.66, 40.5], [5.61, 9.23, 40.48], [0.85, 13.34, 40.38], [1.19, 8.55, 40.37], [7.63, 8.05, 40.33], [3.11, 12.42, 40.23], [4.34, 8.26, 38.7], [-2.36, 6.05, 38.67], [6.66, 5.34, 38.62], [2.01, 11.22, 38.48], [-0.11, 2.69, 38.41], [-4.55, 9.07, 38.41], [-2.24, 3.73, 38.34], [1.96, 15.99, 38.2], [2.13, 8.9, 38.15], [-4.57, 6.69, 38.12], [5.52, 8.92, 36.59], [1.0, 13.28, 36.48], [-1.41, 6.39, 36.45], [-1.08, 1.61, 36.44], [7.36, 5.67, 36.32], [3.02, 12.1, 36.34], [0.8, 8.46, 36.21], [5.08, 6.59, 36.19], [3.4, 9.79, 36.19], [0.91, 15.59, 36.06], [-4.54, 6.67, 34.54], [-0.28, 2.81, 34.51], [6.18, 9.81, 34.37], [2.39, 6.72, 34.3], [-2.31, 5.88, 34.2], [2.13, 9.08, 34.26], [1.87, 11.44, 34.21], [6.88, 5.13, 34.01], [-4.39, 8.94, 34.02], [-0.1, 5.09, 33.99], [3.28, 12.1, 32.39], [0.82, 8.42, 32.31], [-0.91, 2.06, 32.26], [3.44, 9.69, 32.29], [5.72, 9.3, 32.07], [1.11, 15.56, 32.24], [5.29, 6.96, 31.89], [-3.23, 5.32, 31.9], [3.19, 14.49, 31.95], [7.56, 6.0, 31.76], [-0.26, 14.64, 30.69], [2.0, 9.28, 30.38], [2.12, 11.7, 30.47], [-2.61, 7.98, 30.36], [4.24, 5.79, 30.18], [0.02, 2.76, 30.19], [2.38, 7.01, 30.29], [6.56, 9.8, 29.35], [-2.23, 5.8, 29.84], [-0.03, 0.44, 30.06]], "largest_force_eV_per_A": 0.056}, "run_times": ["structure search with the learned potential PET-MAD and D3 (320 atoms): 1,109 s on 16 vCPUs (AMD EPYC).", "r²SCAN+rVV10 potentials and edges of a bulk crystal in our DFT code, 2 runs (4 to 40 atoms): 5 to 14 s each on 16 vCPUs (AMD EPYC).", "HSE06 band edges of a bulk crystal in our DFT code (4 atoms): 8 s on 16 vCPUs (AMD EPYC).", "HSE06 band edges of a bulk crystal in our DFT code (40 atoms): 18 s on 60 vCPUs (AMD EPYC).", "r²SCAN+rVV10 relaxation of a slab in our DFT code, 5 runs (320 atoms): 3,360 to 4,030 s each on 60 vCPUs (Intel Xeon).", "r²SCAN+rVV10 single point of a slab in our DFT code, 3 runs (320 atoms): 649 to 926 s each on 60 vCPUs (Intel Xeon).", "r²SCAN+rVV10 relaxation of a slab in our DFT code, 4 runs (120 to 200 atoms): 165 to 505 s each on 16 vCPUs (Intel Xeon).", "r²SCAN+rVV10 single point of a slab in our DFT code, 4 runs (120 to 200 atoms): 219 to 431 s each on 16 vCPUs (Intel Xeon)."]}